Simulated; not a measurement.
{"subject": "Diffusion of Ir's own atoms along the Σ5 (310)[001] symmetric tilt boundary of Ir (fcc)", "series": ["Solutes and the host's own atoms diffusing along the Σ5 (310)[001] symmetric tilt boundary of Ir (fcc), in which the moving element changes", "Diffusion of the host's own atoms along grain boundaries of Ir (fcc), in which the boundary changes", "Diffusion of the host's own atoms along the Σ5 (310)[001] symmetric tilt boundary of metals, in which the host changes"], "method": "Plane-wave PAW r²SCAN, at a cutoff of 570 eV, with no spin–orbit coupling, zero-point energy, tunnelling or entropy. The periodic cell has 176 sites and one defect, 9.8 Å from its images. Its size is fixed, as are the atoms at its second boundary, 13.8 Å away. The perfect crystal's cell has 108 sites, and meshes that are about as dense. A learned potential proposed the defect's forms and the hops between them, some of several atoms at once, within about 4.5 Å of the boundary. An optimiser of ours then relaxed on r²SCAN's forces the forms that might be lowest, and the forms and saddles of the lowest routes, aiming at 0.03 eV/Å, on 4 k-points and with a Gaussian smearing of 0.25 eV. Those runs had no spin. Each relaxed hop was traced from end to end, in steps that move no atom by more than about 1 Å, so a short one may have no points but its ends and its top. No frequencies were calculated. Each energy is a single point on 23 k-points, with a search for lower electronic states, extrapolated from a smearing of 0.15 eV. There the program solves a few k-points and interpolates to the rest, and the search's trials take a coarser mesh. The other methods are such single points on r²SCAN's deciding structures, on 23 k-points, scaled to their own volume of Ir: PBEsol (330 eV, lengths × 0.9959) and RPBE (330 eV, lengths × 1.011). Lengths, charges and moments are r²SCAN's. A route is a chain of hops that carries the defect on without end, at least partly along the named direction, and its migration barrier is its highest point over that defect's lowest form. An activation energy adds the cost of forming that defect, with the host's atoms taken from or given to the perfect crystal.", "known_errors": "In random cases without a gap, a second search, twice as hard and on another potential, changed the easiest direction's value by 0.03 eV on average (2% of the mean value), and by over 0.1 eV in 4 of 32, and the other direction's by 0.02 eV on average (1% of the mean value), and by over 0.1 eV in 3 of 32. In tests, mostly of metals' grain boundaries, a new search in a cell of about twice the area changed the easiest direction's value by 0.15 eV on average (8% of the mean value), and by over 0.1 eV in 7 of 12, and the other direction's by 0.13 eV on average (6% of the mean value), and by over 0.1 eV in 3 of 11. One ordered boundary or interface at 0 K isn't a real one, which is more disordered and has many routes.", "lab_check": "This sort missed its lab check, of activation energies in metals. Differences between guests in one metal were off by 0.41 eV, or 148% of their measured size. Differences between metals' self-diffusion were off by 0.50 eV, or 54% of their measured size. Most guests' measurements are of the triple product, which includes segregation, and were compared with the route's top over the guest in the perfect crystal. The median of three of our higher-energy boundaries stood for a polycrystal. Each was taken in its easiest direction, though a real polycrystal needs the harder ones too.", "clean_boundary": {"method": "r²SCAN", "crystal": "fcc", "sigma": 5, "disorientation_deg": 36.87, "energy_J_m2": 1.66, "excess_volume_A": 0.41, "work_of_separation_J_m2": 5.01, "roomiest_hole_radius_A": 2.13, "roomiest_hole_radius_in_the_bulk_A": 1.92, "repeat_in_coincidence_cells": 1, "found_by": "A search of 1,660 trials on interatomic potentials, ranked by the learned PET-MAD, varied the grains' slide, the boundary's number of atoms and its repeat, at the crystal's composition. r²SCAN relaxed the lowest candidates, and this is the lowest of those that ended soundly, or the simplest that ties with it."}, "in_the_perfect_crystal": [{"defect": "the Ir vacancy", "searched": {"PET-MAD": {"starts": 5, "forms": 1, "paths": 1}, "r²SCAN": {"forms": 1, "paths": 1}}, "forms": [{"form": "A", "emptiest_Ir_site_before_it_was_emptied": {"neighbours_A": {"Ir": [2.72, 2.72, 2.72, 2.72, 2.72, 2.72, 2.72, 2.72, 2.72, 2.72, 2.72, 2.72]}, "next_atom_beyond_those_A": 3.84, "Voronoi_volume_A3": 14.2}, "nearest_atom_to_that_site_now_A": 2.68, "over_the_lowest_form_eV": {"r²SCAN": 0.0}}], "formation_energy_eV": {"r²SCAN": 1.67, "PBEsol": 1.91, "RPBE": 1.58}, "main_hops": [{"hop": 1, "between_forms": ["A", "A"], "atoms_that_move_A": [["Ir", 2.64]], "Ir_at_the_top": {"neighbours_A": {"Ir": [2.49, 2.49, 2.49, 2.49, 2.9, 2.9, 2.9, 2.91]}, "next_atom_beyond_those_A": 3.6, "Voronoi_volume_A3": 17.7, "Bader_charge_e": 0.09}, "top_over_its_two_ends_eV": {"r²SCAN": [2.66, 2.66]}, "top_over_the_lowest_form_eV": {"r²SCAN": 2.66}}], "lowest_route_in_any_direction": {"hops_in_a_repeat": 1, "repeat_A": 2.72, "highest_hop": 1, "migration_barrier_eV": {"r²SCAN": 2.66, "PBEsol": 2.8, "RPBE": 2.49}}}, {"defect": "the Ir interstitial", "searched": {"PET-MAD": {"starts": 36, "forms": 2, "paths": 62}, "r²SCAN": {"forms": 2, "paths": 1}}, "forms": [{"form": "A", "Ir_atom_farthest_off_a_site": {"neighbours_A": {"Ir": [2.2, 2.39, 2.39, 2.4, 2.4, 2.76, 2.89, 2.91, 2.91, 2.93]}, "next_atom_beyond_those_A": 3.8, "Voronoi_volume_A3": 12.7, "from_the_nearest_Ir_site_A": 1.1, "Bader_charge_e": -0.03}, "host_atoms_well_off_their_sites": 2, "over_the_lowest_form_eV": {"r²SCAN": 0.0}}, {"form": "B", "Ir_atom_farthest_off_a_site": {"neighbours_A": {"Ir": [2.22, 2.22, 2.22, 2.22]}, "next_atom_beyond_those_A": 3.19, "Voronoi_volume_A3": 13.6, "from_the_nearest_Ir_site_A": 1.66, "Bader_charge_e": 0.2}, "host_atoms_well_off_their_sites": 1, "over_the_lowest_form_eV": {"r²SCAN": 1.78}}], "formation_energy_eV": {"r²SCAN": 9.38, "PBEsol": 9.79, "RPBE": 8.62}, "main_hops": [{"hop": 1, "between_forms": ["A", "A"], "atoms_that_move_A": [["Ir", 1.17], ["Ir", 0.82], ["Ir", 0.81]], "Ir_at_the_top": {"neighbours_A": {"Ir": [2.23, 2.32, 2.36, 2.36, 2.41, 2.56]}, "next_atom_beyond_those_A": 2.98, "Voronoi_volume_A3": 12.6, "Bader_charge_e": 0.02}, "top_over_its_two_ends_eV": {"r²SCAN": [0.09, 0.09]}, "top_over_the_lowest_form_eV": {"r²SCAN": 0.09}}], "lowest_route_in_any_direction": {"hops_in_a_repeat": 2, "repeat_A": 3.84, "highest_hop": 1, "migration_barrier_eV": {"r²SCAN": 0.09, "PBEsol": 0.12, "RPBE": 0.1}}}], "at_the_boundary": [{"defect": "the Ir vacancy", "searched": {"PET-MAD": {"starts": 35, "forms": 13, "paths": 149}, "r²SCAN": {"forms": 9, "paths": 4, "further_tops_looked_at": 5}}, "forms": [{"form": "A", "emptiest_Ir_site_before_it_was_emptied": {"height_A": 4.19, "neighbours_A": {"Ir": [2.68, 2.7, 2.7, 2.7, 2.7, 2.7, 2.71, 2.72, 2.72, 2.73, 2.75, 2.75]}, "next_atom_beyond_those_A": 3.76, "Voronoi_volume_A3": 14.1}, "nearest_atom_to_that_site_now_A": 2.58, "over_the_lowest_form_eV": {"r²SCAN": 0.0}}, {"form": "B", "emptiest_Ir_site_before_it_was_emptied": {"height_A": 2.91, "neighbours_A": {"Ir": [2.66, 2.67, 2.7, 2.7, 2.72, 2.72, 2.73, 2.73, 2.73, 2.73, 2.74, 2.74]}, "next_atom_beyond_those_A": 3.81, "Voronoi_volume_A3": 14.2}, "nearest_atom_to_that_site_now_A": 2.55, "over_the_lowest_form_eV": {"r²SCAN": 0.18}}, {"form": "C", "emptiest_Ir_site_before_it_was_emptied": {"height_A": 1.09, "neighbours_A": {"Ir": [2.72, 2.72, 2.72, 2.74, 2.74, 2.74, 2.77, 2.77, 2.78, 2.78]}, "next_atom_beyond_those_A": 3.46, "Voronoi_volume_A3": 16.6}, "nearest_atom_to_that_site_now_A": 2.68, "over_the_lowest_form_eV": {"r²SCAN": 0.23}}, {"form": "D", "emptiest_Ir_site_before_it_was_emptied": {"height_A": 1.81, "neighbours_A": {"Ir": [2.5, 2.64, 2.65, 2.65, 2.67, 2.68, 2.71, 2.71, 2.74, 2.74]}, "next_atom_beyond_those_A": 3.69, "Voronoi_volume_A3": 14.9}, "nearest_atom_to_that_site_now_A": 2.29, "over_the_lowest_form_eV": {"r²SCAN": 0.26}}, {"form": "E", "emptiest_Ir_site_before_it_was_emptied": {"height_A": 2.32, "neighbours_A": {"Ir": [2.63, 2.63, 2.7, 2.7, 2.71, 2.71, 2.72, 2.72, 2.72, 2.75, 2.75]}, "next_atom_beyond_those_A": 3.46, "Voronoi_volume_A3": 14.8}, "nearest_atom_to_that_site_now_A": 2.51, "over_the_lowest_form_eV": {"r²SCAN": 0.49}}, {"form": "F", "emptiest_Ir_site_before_it_was_emptied": {"height_A": 3.54, "neighbours_A": {"Ir": [2.65, 2.65, 2.71, 2.72, 2.72, 2.72, 2.72, 2.72, 2.74, 2.74, 2.74, 2.74]}, "next_atom_beyond_those_A": 3.82, "Voronoi_volume_A3": 14.1}, "nearest_atom_to_that_site_now_A": 2.56, "over_the_lowest_form_eV": {"r²SCAN": 0.54}}, {"form": "G", "emptiest_Ir_site_before_it_was_emptied": {"height_A": 0.59, "neighbours_A": {"Ir": [2.5, 2.63, 2.63, 2.64, 2.66, 2.77, 2.77, 2.78, 2.78]}, "next_atom_beyond_those_A": 3.26, "Voronoi_volume_A3": 15.4}, "nearest_atom_to_that_site_now_A": 2.38, "over_the_lowest_form_eV": {"r²SCAN": 0.74}}, {"form": "H", "emptiest_Ir_site_before_it_was_emptied": {"height_A": 0.59, "neighbours_A": {"Ir": [2.5, 2.63, 2.63, 2.64, 2.66, 2.77, 2.77, 2.78, 2.78]}, "next_atom_beyond_those_A": 3.26, "Voronoi_volume_A3": 15.4}, "nearest_atom_to_that_site_now_A": 2.01, "host_atoms_well_off_their_sites": 1, "over_the_lowest_form_eV": {"r²SCAN": 0.83}}, {"form": "I", "emptiest_Ir_site_before_it_was_emptied": {"height_A": 1.81, "neighbours_A": {"Ir": [2.5, 2.64, 2.65, 2.65, 2.67, 2.68, 2.71, 2.71, 2.74, 2.74]}, "next_atom_beyond_those_A": 3.69, "Voronoi_volume_A3": 14.9}, "nearest_atom_to_that_site_now_A": 2.32, "host_atoms_well_off_their_sites": 1, "over_the_lowest_form_eV": {"r²SCAN": 0.85}}], "formation_energy_eV": {"r²SCAN": 1.31, "PBEsol": 1.59, "RPBE": 1.27}, "main_hops": [{"hop": 1, "between_forms": ["H", "G"], "atoms_that_move_A": [["Ir", 1.04]], "Ir_at_the_top": {"height_A": 0.64, "neighbours_A": {"Ir": [2.66, 2.67, 2.71, 2.77, 2.88, 2.92, 2.94, 3.05, 3.07, 3.16, 3.25, 3.29]}, "next_atom_beyond_those_A": 3.34, "Voronoi_volume_A3": 18.4, "Bader_charge_e": 0.01}, "top_over_its_two_ends_eV": {"r²SCAN": [0.1, 0.19]}, "top_over_the_lowest_form_eV": {"r²SCAN": 0.94}}, {"hop": 2, "between_forms": ["H", "C"], "atoms_that_move_A": [["Ir", 2.74], ["Ir", 1.04]], "Ir_at_the_top": {"height_A": 0.55, "neighbours_A": {"Ir": [2.48, 2.54, 2.57, 2.69, 2.7, 2.89, 3.07]}, "next_atom_beyond_those_A": 3.32, "Voronoi_volume_A3": 19.1, "Bader_charge_e": 0.02}, "top_over_its_two_ends_eV": {"r²SCAN": [0.59, 1.2]}, "top_over_the_lowest_form_eV": {"r²SCAN": 1.43}}, {"hop": 3, "between_forms": ["C", "H"], "atoms_that_move_A": [["Ir", 2.01]], "Ir_at_the_top": {"height_A": 0.55, "neighbours_A": {"Ir": [2.48, 2.54, 2.58, 2.69, 2.7, 2.91, 3.06]}, "next_atom_beyond_those_A": 3.33, "Voronoi_volume_A3": 19.2, "Bader_charge_e": 0.02}, "top_over_its_two_ends_eV": {"r²SCAN": [1.2, 0.59]}, "top_over_the_lowest_form_eV": {"r²SCAN": 1.43}}, {"hop": 4, "between_forms": ["G", "C"], "atoms_that_move_A": [["Ir", 2.81]], "Ir_at_the_top": {"height_A": 0.14, "neighbours_A": {"Ir": [2.43, 2.53, 2.58, 2.68, 2.84, 2.9]}, "next_atom_beyond_those_A": 3.18, "Voronoi_volume_A3": 19.5, "Bader_charge_e": 0.03}, "top_over_its_two_ends_eV": {"r²SCAN": [0.8, 1.32]}, "top_over_the_lowest_form_eV": {"r²SCAN": 1.54}}], "lowest_route_along_[001]": {"hops_in_a_repeat": 4, "repeat_A": {"[001]": 3.84, "[1-30]": 0.0}, "highest_hop": 2, "migration_barrier_eV": {"r²SCAN": 1.43, "PBEsol": 1.4, "RPBE": 1.23}}, "lowest_route_along_[1-30]": {"hops_in_a_repeat": 6, "repeat_A": {"[001]": 7.69, "[1-30]": 6.08}, "highest_hop": 4, "migration_barrier_eV": {"r²SCAN": 1.54, "PBEsol": 1.5, "RPBE": 1.34}}}, {"defect": "the Ir interstitial", "searched": {"PET-MAD": {"starts": 90, "forms": 8, "paths": 145}, "r²SCAN": {"forms": 8, "paths": 9, "further_tops_looked_at": 5}}, "forms": [{"form": "A", "Ir_atom_farthest_off_a_site": {"height_A": 1.21, "neighbours_A": {"Ir": [2.48, 2.54, 2.56, 2.57, 2.64, 2.67, 2.81, 2.84, 2.88]}, "next_atom_beyond_those_A": 3.19, "Voronoi_volume_A3": 15.3, "from_the_nearest_Ir_site_A": 1.48, "Bader_charge_e": -0.01}, "host_atoms_well_off_their_sites": 4, "over_the_lowest_form_eV": {"r²SCAN": 0.0}}, {"form": "B", "Ir_atom_farthest_off_a_site": {"height_A": 0.67, "neighbours_A": {"Ir": [2.39, 2.46, 2.46, 2.54, 2.61, 2.62, 2.62]}, "next_atom_beyond_those_A": 2.94, "Voronoi_volume_A3": 14.0, "from_the_nearest_Ir_site_A": 1.92, "Bader_charge_e": -0.04}, "host_atoms_well_off_their_sites": 2, "over_the_lowest_form_eV": {"r²SCAN": 0.07}}, {"form": "C", "Ir_atom_farthest_off_a_site": {"height_A": 0.21, "neighbours_A": {"Ir": [2.38, 2.55, 2.55, 2.57, 2.59, 2.6, 2.6, 2.8, 2.8, 3.0]}, "next_atom_beyond_those_A": 3.54, "Voronoi_volume_A3": 14.0, "from_the_nearest_Ir_site_A": 1.53, "Bader_charge_e": -0.01}, "host_atoms_well_off_their_sites": 2, "over_the_lowest_form_eV": {"r²SCAN": 0.11}}, {"form": "D", "Ir_atom_farthest_off_a_site": {"height_A": 0.3, "neighbours_A": {"Ir": [2.39, 2.54, 2.54, 2.55, 2.56, 2.63, 2.66, 2.89, 2.92, 2.92]}, "next_atom_beyond_those_A": 3.38, "Voronoi_volume_A3": 14.2, "from_the_nearest_Ir_site_A": 1.74, "Bader_charge_e": -0.03}, "host_atoms_well_off_their_sites": 3, "over_the_lowest_form_eV": {"r²SCAN": 0.11}}, {"form": "E", "Ir_atom_farthest_off_a_site": {"height_A": 1.26, "neighbours_A": {"Ir": [2.49, 2.51, 2.51, 2.57, 2.65, 2.66, 2.7, 2.84, 2.94, 3.15]}, "next_atom_beyond_those_A": 3.58, "Voronoi_volume_A3": 15.1, "from_the_nearest_Ir_site_A": 1.49, "Bader_charge_e": -0.02}, "host_atoms_well_off_their_sites": 5, "over_the_lowest_form_eV": {"r²SCAN": 0.52}}, {"form": "F", "Ir_atom_farthest_off_a_site": {"height_A": 0.26, "neighbours_A": {"Ir": [2.35, 2.54, 2.56, 2.59, 2.61, 2.63, 2.65, 2.72, 2.77]}, "next_atom_beyond_those_A": 3.41, "Voronoi_volume_A3": 14.4, "from_the_nearest_Ir_site_A": 1.47, "Bader_charge_e": -0.0}, "host_atoms_well_off_their_sites": 4, "over_the_lowest_form_eV": {"r²SCAN": 1.69}}, {"form": "G", "Ir_atom_farthest_off_a_site": {"height_A": 0.7, "neighbours_A": {"Ir": [2.27, 2.41, 2.43, 2.53, 2.54, 2.67, 2.8, 2.97]}, "next_atom_beyond_those_A": 3.46, "Voronoi_volume_A3": 14.7, "from_the_nearest_Ir_site_A": 1.25, "Bader_charge_e": 0.02}, "host_atoms_well_off_their_sites": 2, "over_the_lowest_form_eV": {"r²SCAN": 1.79}}, {"form": "H", "Ir_atom_farthest_off_a_site": {"height_A": 0.12, "neighbours_A": {"Ir": [2.37, 2.38, 2.42, 2.43, 2.49, 2.63, 2.83]}, "next_atom_beyond_those_A": 3.04, "Voronoi_volume_A3": 14.4, "from_the_nearest_Ir_site_A": 1.42, "Bader_charge_e": -0.03}, "host_atoms_well_off_their_sites": 2, "over_the_lowest_form_eV": {"r²SCAN": 2.31}}], "formation_energy_eV": {"r²SCAN": 1.69, "PBEsol": 1.73, "RPBE": 1.54}, "main_hops": [{"hop": 1, "between_forms": ["B", "C"], "atoms_that_move_A": [["Ir", 0.89]], "Ir_at_the_top": {"height_A": 1.15, "neighbours_A": {"Ir": [2.38, 2.45, 2.45, 2.53, 2.68, 2.68, 2.84, 2.86, 3.0, 3.01]}, "next_atom_beyond_those_A": 3.6, "Voronoi_volume_A3": 14.5, "Bader_charge_e": -0.02}, "top": "Its higher end, as no barrier was found between the two.", "top_over_its_two_ends_eV": {"r²SCAN": [0.03, 0.0]}, "top_over_the_lowest_form_eV": {"r²SCAN": 0.11}}, {"hop": 2, "between_forms": ["B", "D"], "atoms_that_move_A": [["Ir", 0.63]], "Ir_at_the_top": {"height_A": 1.17, "neighbours_A": {"Ir": [2.39, 2.47, 2.47, 2.55, 2.68, 2.68, 2.89, 2.89, 3.04]}, "next_atom_beyond_those_A": 3.08, "Voronoi_volume_A3": 14.9, "Bader_charge_e": 0.0}, "top": "Its higher end, as no barrier was found between the two.", "top_over_its_two_ends_eV": {"r²SCAN": [0.05, 0.01]}, "top_over_the_lowest_form_eV": {"r²SCAN": 0.12}}, {"hop": 3, "between_forms": ["D", "C"], "atoms_that_move_A": [["Ir", 1.2]], "Ir_at_the_top": {"height_A": 0.51, "neighbours_A": {"Ir": [2.59, 2.59, 2.62, 2.71, 2.85, 2.85, 2.98, 2.98, 3.03, 3.04, 3.1, 3.1]}, "next_atom_beyond_those_A": 3.29, "Voronoi_volume_A3": 16.4, "Bader_charge_e": 0.01}, "top_over_its_two_ends_eV": {"r²SCAN": [0.29, 0.29]}, "top_over_the_lowest_form_eV": {"r²SCAN": 0.4}}, {"hop": 4, "between_forms": ["B", "A"], "atoms_that_move_A": [["Ir", 1.49], ["Ir", 1.43], ["Ir", 1.37], ["Ir", 1.32], ["Ir", 0.82]], "Ir_at_the_top": {"height_A": 1.55, "neighbours_A": {"Ir": [2.48, 2.5, 2.5, 2.5, 2.56, 2.71, 2.74]}, "next_atom_beyond_those_A": 3.02, "Voronoi_volume_A3": 15.0, "Bader_charge_e": 0.0}, "top_over_its_two_ends_eV": {"r²SCAN": [0.39, 0.46]}, "top_over_the_lowest_form_eV": {"r²SCAN": 0.46}}], "lowest_route_along_[001]": {"hops_in_a_repeat": 2, "repeat_A": {"[001]": 3.84, "[1-30]": 0.0}, "highest_hop": 4, "migration_barrier_eV": {"r²SCAN": 0.46, "PBEsol": 0.46, "RPBE": 0.41}}, "lowest_route_along_[1-30]": {"hops_in_a_repeat": 6, "repeat_A": {"[001]": 0.0, "[1-30]": 6.08}, "highest_hop": 3, "migration_barrier_eV": {"r²SCAN": 0.4, "PBEsol": 0.38, "RPBE": 0.34}}}], "result": {"in the perfect crystal": {"carried_in_r²SCAN_by": "the Ir vacancy", "activation_energy_eV": {"r²SCAN": 4.33, "PBEsol": 4.71, "RPBE": 4.07}}, "along [001]": {"carried_in_r²SCAN_by": "the Ir interstitial", "activation_energy_eV": {"r²SCAN": 2.15, "PBEsol": 2.19, "RPBE": 1.95}}, "along [1-30]": {"carried_in_r²SCAN_by": "the Ir interstitial", "activation_energy_eV": {"r²SCAN": 2.09, "PBEsol": 2.11, "RPBE": 1.88}}, "easiest_direction_less_the_perfect_crystal_eV": {"r²SCAN": -2.24, "PBEsol": -2.59, "RPBE": -2.19}, "agreement": "The methods agree on the sign. In r²SCAN, PBEsol and RPBE the activation energy is lower along the boundary. They span 0.40 eV, or 15% of the largest.", "log10_rates": {"about": "The common logarithm of (kT/h) exp(−E/kT), per second, with that activation energy as E. The prefactor is assumed, and entropies and correlation are left out, so it may be off by a few powers of ten.", "at_100_C": {"easiest direction": {"r²SCAN": -15.3, "PBEsol": -15.6, "RPBE": -12.5, "spread": 3.1}, "perfect crystal": {"r²SCAN": -45.6, "PBEsol": -50.7, "RPBE": -42.1, "spread": 8.6}}, "at_400_C": {"easiest direction": {"r²SCAN": -2.5, "PBEsol": -2.7, "RPBE": -0.9, "spread": 1.8}, "perfect crystal": {"r²SCAN": -19.3, "PBEsol": -22.1, "RPBE": -17.3, "spread": 4.8}}}}, "structures": {"of": "the Ir interstitial, at the boundary, relaxed in r²SCAN", "cell_A": [[7.69, 6.0794, 0.0], [-7.69, 6.0794, 0.0], [0.0, 0.0, 27.5599]], "boundary_at_z_A": 13.78, "symbols": "Ir Ir Ir Ir Ir Ir Ir Ir Ir Ir Ir Ir Ir Ir Ir Ir Ir Ir Ir Ir Ir Ir Ir Ir Ir Ir Ir Ir Ir Ir Ir Ir Ir Ir Ir Ir Ir Ir Ir Ir Ir Ir Ir Ir Ir Ir Ir Ir Ir Ir Ir Ir Ir Ir Ir Ir Ir Ir Ir Ir Ir Ir Ir Ir Ir Ir Ir Ir Ir Ir Ir Ir Ir Ir Ir Ir Ir Ir Ir Ir Ir Ir Ir Ir Ir Ir Ir Ir Ir Ir Ir Ir Ir Ir Ir Ir Ir Ir Ir Ir Ir Ir Ir Ir Ir Ir Ir Ir Ir Ir Ir Ir Ir Ir Ir Ir Ir Ir Ir Ir Ir Ir Ir Ir Ir Ir Ir Ir Ir Ir Ir Ir Ir Ir Ir Ir Ir Ir Ir Ir Ir Ir Ir Ir Ir Ir Ir Ir Ir Ir Ir Ir Ir Ir Ir Ir Ir Ir Ir Ir Ir Ir Ir Ir Ir Ir Ir Ir Ir Ir Ir Ir Ir Ir Ir Ir Ir", "lowest_form_A": [[-0.96, 8.61, 0.59], [-2.88, 6.67, 1.09], [-0.96, 10.94, 1.81], [-0.96, 7.9, 25.75], [-2.88, 9.71, 26.47], [-0.96, 11.64, 26.97], [2.88, 2.53, 0.59], [0.96, 0.59, 1.09], [2.88, 4.87, 1.81], [2.88, 1.83, 25.75], [0.96, 3.63, 26.47], [2.88, 5.57, 26.97], [2.88, 8.61, 0.59], [0.96, 6.67, 1.09], [2.88, 10.94, 1.81], [2.88, 7.9, 25.75], [0.96, 9.71, 26.47], [2.88, 11.64, 26.97], [6.73, 8.61, 0.59], [4.81, 6.67, 1.09], [6.73, 10.94, 1.81], [6.73, 7.9, 25.75], [4.81, 9.71, 26.47], [6.73, 11.64, 26.97], [-2.88, 9.1, 2.31], [-0.96, 7.3, 2.9], [-2.88, 11.52, 3.53], [-0.96, 9.71, 4.18], [-2.88, 7.9, 4.74], [-0.96, 12.15, 5.34], [-2.88, 10.33, 5.96], [-0.97, 8.48, 6.58], [-2.88, 6.68, 7.17], [-0.96, 10.93, 7.75], [-2.89, 9.12, 8.42], [-0.98, 7.29, 9.04], [-2.89, 11.53, 9.53], [-0.94, 9.72, 10.13], [-2.89, 8.0, 11.02], [-0.95, 6.07, 11.43], [-0.94, 7.9, 13.84], [-2.89, 6.32, 13.19], [-2.89, 9.65, 14.63], [-0.97, 11.55, 14.86], [-2.89, 7.26, 15.61], [-0.89, 9.15, 16.18], [-2.89, 10.96, 16.8], [-0.96, 6.7, 17.36], [-2.88, 8.52, 18.0], [-0.96, 10.34, 18.59], [-2.89, 6.08, 19.16], [-0.96, 7.89, 19.78], [-2.88, 9.74, 20.41], [-0.96, 11.54, 21.0], [-2.88, 7.29, 21.6], [-0.96, 9.11, 22.22], [-2.88, 10.94, 22.82], [-0.96, 6.68, 23.38], [-2.88, 8.49, 24.02], [-0.96, 10.34, 24.66], [-2.88, 12.14, 25.26], [0.96, 3.02, 2.3], [2.88, 1.22, 2.9], [0.96, 5.45, 3.53], [2.88, 3.64, 4.18], [0.96, 1.82, 4.74], [2.88, 6.07, 5.34], [0.95, 4.25, 5.95], [2.89, 2.4, 6.58], [0.98, 0.61, 7.16], [2.88, 4.85, 7.75], [0.95, 3.02, 8.37], [2.9, 1.21, 9.04], [0.94, 5.46, 9.54], [2.85, 3.65, 10.13], [0.98, 1.77, 10.83], [2.87, -0.02, 11.43], [0.9, 4.18, 11.92], [2.86, 1.82, 13.84], [0.85, 0.38, 13.17], [0.88, 3.59, 14.38], [2.89, 5.47, 14.86], [0.93, 1.22, 15.57], [2.81, 3.07, 16.18], [0.96, 4.86, 16.74], [2.87, 0.62, 17.36], [0.94, 2.43, 18.0], [2.88, 4.26, 18.59], [0.94, -0.0, 19.18], [2.88, 1.81, 19.78], [0.96, 3.66, 20.41], [2.88, 5.46, 21.0], [0.96, 1.22, 21.6], [2.88, 3.03, 22.22], [0.96, 4.86, 22.82], [2.88, 0.6, 23.38], [0.96, 2.41, 24.03], [2.88, 4.26, 24.66], [0.96, 6.06, 25.25], [0.96, 9.1, 2.3], [2.88, 7.3, 2.9], [0.96, 11.53, 3.53], [2.88, 9.71, 4.16], [0.96, 7.9, 4.74], [2.89, 12.15, 5.34], [0.97, 10.33, 5.95], [2.87, 8.49, 6.56], [0.94, 6.69, 7.16], [2.9, 10.93, 7.78], [0.97, 9.1, 8.37], [2.87, 7.28, 8.97], [0.98, 11.54, 9.54], [2.88, 9.7, 10.19], [0.94, 7.85, 10.83], [2.87, 6.12, 11.32], [1.01, 10.26, 11.92], [2.89, 8.47, 12.65], [1.07, 6.46, 13.17], [1.04, 9.67, 14.38], [2.89, 11.53, 14.91], [0.98, 7.3, 15.57], [2.9, 9.11, 16.13], [0.96, 10.94, 16.74], [2.89, 6.69, 17.35], [0.98, 8.51, 18.0], [2.89, 10.33, 18.56], [0.97, 6.08, 19.18], [2.89, 7.9, 19.79], [0.96, 9.74, 20.4], [2.88, 11.53, 20.97], [0.96, 7.3, 21.6], [2.88, 9.11, 22.22], [0.96, 10.94, 22.82], [2.88, 6.68, 23.4], [0.96, 8.49, 24.03], [2.88, 10.34, 24.65], [0.96, 12.14, 25.25], [4.81, 9.1, 2.3], [6.73, 7.3, 2.9], [4.8, 11.53, 3.53], [6.72, 9.71, 4.16], [4.8, 7.9, 4.74], [6.72, 12.15, 5.34], [4.8, 10.33, 5.95], [6.74, 8.5, 6.56], [4.8, 6.7, 7.16], [6.71, 10.93, 7.78], [4.8, 9.12, 8.38], [6.74, 7.28, 8.97], [4.8, 11.58, 9.61], [6.72, 9.7, 10.19], [4.8, 7.81, 10.8], [6.74, 6.12, 11.32], [4.8, 10.22, 11.89], [6.72, 8.47, 12.65], [4.8, 6.41, 13.11], [4.8, 9.63, 14.35], [6.72, 11.53, 14.91], [4.8, 7.28, 15.55], [6.71, 9.11, 16.13], [4.8, 10.91, 16.73], [6.72, 6.69, 17.35], [4.8, 8.5, 17.97], [6.72, 10.33, 18.56], [4.8, 6.08, 19.2], [6.72, 7.9, 19.79], [4.8, 9.74, 20.4], [6.73, 11.53, 20.97], [4.8, 7.31, 21.62], [6.73, 9.11, 22.22], [4.81, 10.94, 22.81], [6.73, 6.68, 23.4], [4.81, 8.49, 24.04], [6.73, 10.34, 24.65], [4.81, 12.14, 25.25], [-4.21, 10.04, 12.56], [-1.57, 10.04, 12.57]], "top_of_the_easiest_route_A": [[-0.96, 8.61, 0.59], [-2.88, 6.67, 1.09], [-0.96, 10.94, 1.81], [-0.96, 7.9, 25.75], [-2.88, 9.71, 26.47], [-0.96, 11.64, 26.97], [2.88, 2.53, 0.59], [0.96, 0.59, 1.09], [2.88, 4.87, 1.81], [2.88, 1.83, 25.75], [0.96, 3.63, 26.47], [2.88, 5.57, 26.97], [2.88, 8.61, 0.59], [0.96, 6.67, 1.09], [2.88, 10.94, 1.81], [2.88, 7.9, 25.75], [0.96, 9.71, 26.47], [2.88, 11.64, 26.97], [6.73, 8.61, 0.59], [4.81, 6.67, 1.09], [6.73, 10.94, 1.81], [6.73, 7.9, 25.75], [4.81, 9.71, 26.47], [6.73, 11.64, 26.97], [-2.88, 9.11, 2.31], [-0.96, 7.31, 2.9], [-2.88, 11.54, 3.53], [-0.96, 9.74, 4.18], [-2.88, 7.93, 4.74], [-0.96, 12.18, 5.35], [-2.88, 10.36, 5.96], [-0.96, 8.52, 6.57], [-2.9, 6.74, 7.16], [-0.96, 10.98, 7.79], [-2.87, 9.16, 8.39], [-0.96, 7.34, 9.0], [-2.86, 11.62, 9.61], [-0.96, 9.78, 10.23], [-2.87, 7.92, 10.82], [-0.97, 6.14, 11.45], [-2.9, 10.34, 11.97], [-0.96, 8.56, 12.67], [-2.92, 6.67, 13.19], [-2.99, 9.44, 14.37], [-0.97, 11.05, 14.29], [-2.89, 7.18, 15.64], [-0.96, 9.04, 16.1], [-2.85, 10.86, 16.66], [-0.96, 6.62, 17.35], [-2.87, 8.45, 17.98], [-0.96, 10.28, 18.53], [-2.87, 6.02, 19.19], [-0.96, 7.85, 19.79], [-2.89, 9.69, 20.4], [-0.96, 11.48, 20.97], [-2.89, 7.26, 21.61], [-0.96, 9.08, 22.22], [-2.88, 10.92, 22.82], [-0.96, 6.66, 23.39], [-2.88, 8.47, 24.03], [-0.96, 10.33, 24.65], [-2.88, 12.13, 25.25], [0.96, 3.02, 2.31], [2.88, 1.23, 2.91], [0.96, 5.46, 3.53], [2.88, 3.66, 4.17], [0.96, 1.84, 4.75], [2.89, 6.1, 5.34], [0.97, 4.29, 5.96], [2.87, 2.46, 6.58], [0.96, 0.65, 7.17], [2.9, 4.9, 7.79], [0.96, 3.09, 8.4], [2.86, 1.27, 8.99], [0.95, 5.52, 9.55], [2.91, 3.7, 10.2], [0.87, 1.91, 10.91], [2.87, 0.12, 11.36], [1.2, 4.38, 11.98], [2.88, 2.47, 12.63], [1.19, 0.43, 13.22], [1.02, 3.53, 14.4], [2.87, 5.39, 14.94], [1.02, 1.14, 15.63], [2.88, 2.96, 16.17], [0.94, 4.78, 16.75], [2.89, 0.54, 17.37], [0.96, 2.37, 18.02], [2.9, 4.2, 18.56], [0.95, -0.06, 19.15], [2.89, 1.76, 19.78], [0.97, 3.62, 20.4], [2.89, 5.42, 20.98], [0.96, 1.18, 21.6], [2.89, 3.0, 22.22], [0.96, 4.84, 22.82], [2.88, 0.57, 23.39], [0.96, 2.39, 24.02], [2.88, 4.25, 24.66], [0.96, 6.05, 25.25], [0.96, 9.11, 2.3], [2.88, 7.31, 2.91], [0.96, 11.54, 3.53], [2.88, 9.74, 4.18], [0.96, 7.93, 4.74], [2.88, 12.18, 5.35], [0.96, 10.36, 5.96], [2.89, 8.54, 6.59], [0.97, 6.75, 7.16], [2.87, 10.98, 7.79], [0.94, 9.16, 8.39], [2.9, 7.35, 8.99], [0.93, 11.62, 9.61], [2.85, 9.78, 10.2], [0.94, 7.92, 10.82], [4.58, 6.51, 13.21], [0.97, 10.34, 11.97], [2.88, 8.55, 12.63], [0.98, 6.67, 13.19], [1.06, 9.44, 14.37], [2.89, 11.47, 14.94], [0.96, 7.18, 15.64], [2.88, 9.03, 16.17], [0.92, 10.87, 16.66], [2.87, 6.62, 17.37], [0.94, 8.45, 17.98], [2.86, 10.28, 18.56], [0.94, 6.02, 19.19], [2.88, 7.84, 19.78], [0.96, 9.69, 20.4], [2.88, 11.5, 20.98], [0.96, 7.26, 21.61], [2.88, 9.08, 22.22], [0.96, 10.92, 22.82], [2.88, 6.65, 23.39], [0.96, 8.47, 24.03], [2.88, 10.33, 24.66], [0.96, 12.13, 25.25], [4.81, 9.11, 2.31], [6.73, 7.31, 2.91], [4.8, 11.54, 3.53], [6.73, 9.74, 4.18], [4.81, 7.92, 4.75], [6.73, 12.19, 5.33], [4.8, 10.37, 5.96], [6.73, 8.52, 6.59], [4.81, 6.73, 7.17], [6.73, 10.99, 7.74], [4.81, 9.17, 8.4], [6.72, 7.33, 9.04], [4.81, 11.6, 9.55], [6.73, 9.8, 10.1], [4.89, 8.0, 10.92], [6.72, 6.14, 11.55], [4.55, 10.47, 11.99], [6.72, 9.52, 12.64], [6.73, 7.57, 14.02], [4.74, 9.61, 14.4], [6.72, 11.49, 14.81], [4.74, 7.22, 15.63], [6.72, 9.08, 16.18], [4.82, 10.86, 16.75], [6.73, 6.65, 17.36], [4.81, 8.45, 18.02], [6.72, 10.27, 18.6], [4.81, 6.02, 19.15], [6.73, 7.84, 19.8], [4.79, 9.7, 20.4], [6.73, 11.5, 21.0], [4.8, 7.26, 21.6], [6.73, 9.08, 22.2], [4.81, 10.92, 22.82], [6.73, 6.65, 23.38], [4.8, 8.47, 24.02], [6.73, 10.32, 24.65], [4.81, 12.13, 25.25], [2.88, 6.2, 11.36]]}, "run_times": ["search for forms and paths on the learned potential PET-MAD, 2 runs (175 to 177 atoms): 2,027 to 2,331 s each on 16 vCPUs (AMD EPYC).", "r²SCAN relaxations of forms, paths and saddles in the DFT code, 30 runs (175 to 177 atoms): 256 to 3,131 s each on 16 vCPUs (AMD EPYC, Intel Xeon).", "search for forms and paths on the learned potential PET-MAD, 15 runs (107 to 177 atoms): 2 to 818 s each on 8 vCPUs (AMD EPYC, Intel Xeon).", "r²SCAN single point, with a search for lower electronic states, in the DFT code, 31 runs (107 to 177 atoms): 40 to 78 s each on one H200.", "PBEsol stresses of the perfect crystal, for its lattice, in the DFT code (1 atoms): 5 s on 16 vCPUs (AMD EPYC).", "PBEsol single point, with a search for lower electronic states, in the DFT code, 7 runs (175 to 177 atoms): 25 to 30 s each on one H200.", "RPBE stresses of the perfect crystal, for its lattice, in the DFT code (1 atoms): 5 s on 16 vCPUs (AMD EPYC).", "RPBE single point, with a search for lower electronic states, in the DFT code, 7 runs (175 to 177 atoms): 26 to 39 s each on one H200.", "r²SCAN relaxations of forms, paths and saddles in the DFT code, 5 runs (107 to 109 atoms): 592 to 1,720 s each on 8 vCPUs (AMD EPYC).", "PBEsol single point, with a search for lower electronic states, in the DFT code, 5 runs (107 to 109 atoms): 218 to 242 s each on 8 vCPUs (AMD EPYC, Intel Xeon).", "RPBE single point, with a search for lower electronic states, in the DFT code, 5 runs (107 to 109 atoms): 185 to 425 s each on 8 vCPUs (AMD EPYC).", "r²SCAN single point, with a search for lower electronic states, in the DFT code (109 atoms): 43 s on one H100."]}